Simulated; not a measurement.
{"material": "R-3c GaBO₃(10-11) on P4₂/mnm ZnF₂(100)", "family": "junctions of semiconductors and insulators", "design": {"substrate": "ZnF2", "film": "GaBO3", "fit": 1}, "method": "One abrupt interface between two stoichiometric slabs in vacuum, at 0 K, with the film strained to the substrate. Indices are on the axes of each space group's standard setting. Each crystal was relaxed beforehand in r²SCAN+rVV10 in VASP. The learned potential PET-MAD ranked its faces and endings, and with D3 chose the arrangement, and but for magnetic metals and some other magnets set the film's thinning and inner displacements and each slab's far face, which DFT holds as they are. r²SCAN+rVV10 in our DFT code (PAW, 480 eV, dipole correction) relaxed up to 6 Å on each side of the interface, and the same atoms of each slab alone, for up to three pairs of endings. The values are those of the pair with the highest work of separation less the cost of its two cuts, which is the potential's less what the bare slabs gain in DFT. Band edges are those of the unstrained bulk crystals in HSE06, plus any spin–orbit shift from r²SCAN in VASP, lined up by the atoms' potentials in each slab's middle, and followed to the interface along any field there.", "check_against_measurements": {"summary": "The valence offsets were compared with published measurements on 103 pairs, whatever face was measured, and the conduction offsets on 40, many of them derived from measured gaps. They were 0.91 and 0.93 eV off (root mean square). Half of the valence offsets were within 0.38 eV, but 19 missed by over 1 eV, and the worst by 3.9 eV. Sorted afterwards, those with a face that is said to be made neutral by a partly filled plane, or with a warning of a field, did no better than predicting no change, and those with a gap of over 6 eV were about 1.2 eV off. The work and the dipole are unchecked. About a fifth of the library was added after this comparison: most of its magnets, ordered alloys and semimetals, every crystal of over 24 atoms, and those with Pr, Nd or a noble gas.", "properties": {"valence offset": {"bar": "missed, with a mean error in a change of 0.92 eV, against a bar of 0.35 and 1.76 for predicting no change", "least_change_taken_as_resolved": "0.95 eV"}, "conduction offset": {"bar": "missed, with a mean error in a change of 0.70 eV, against a bar of 0.35 and 1.42 for predicting no change", "least_change_taken_as_resolved": "0.95 eV"}}}, "known_limit": "Our DFT code often warns that a k-mesh, which is shifted off Γ, lacks the crystal's symmetry. For 107 bulk crystals with that warning, the HSE06 gaps were within 0.1 eV of VASP's. Its effect on the slabs is untested.", "warnings": ["Nothing tests how far the two crystals would react in time, or whether this interface could be grown. Other faces, endings or oxygen contents can give very different values."], "caution": "Some of these results are doubtful; see the notes after them.", "substrate": {"formula": "ZnF2", "space_group": "P4_2/mnm", "lattice_lengths_A": [4.683, 4.683, 3.132], "face": "(100)", "cells_in_the_ending": 1, "outer_planes_before_relaxing": "F, Zn at 0.9 Å, F at 1.8 Å, F at 2.3 Å", "on_the_relaxed_bare_face": "each element's outermost atom lies at a depth of 0.0 Å for F and 1.0 Å for Zn", "hse06_gap_eV": 6.15, "r2scan_rvv10_gap_without_spin_orbit_coupling_eV": 4.2, "spin_orbit_coupling_included": true, "bare_ionisation_energy_eV": 10.44, "bare_electron_affinity_eV": 4.29}, "film": {"formula": "GaBO3", "space_group": "R-3c", "lattice_lengths_A": [4.572, 4.572, 14.143], "face": "(10-11)", "cells_in_the_ending": 2, "outer_planes_before_relaxing": "GaO₂, B₂O₂ at 1.1 Å, Ga₂O₂ at 2.0 Å, O₂ at 2.3 Å", "on_the_relaxed_bare_face": "each element's outermost atom lies at a depth of 0.0 Å for O, 0.5 Å for Ga and 1.0 Å for B", "note": "The lattice lengths are the unstrained crystal's, and the bare levels the strained film's.", "hse06_gap_eV": 6.31, "r2scan_rvv10_gap_without_spin_orbit_coupling_eV": 5.06, "spin_orbit_coupling_included": true, "bare_ionisation_energy_eV": 8.99, "bare_electron_affinity_eV": 2.68}, "fit": "2 cells of GaBO₃(10-11) on 3 of ZnF₂(100), with [1-210] along [010], in 44.0 Å² and 162 atoms; the film is strained by +2.4% and −4.0% in the plane and +0.5% along its normal", "values": {"valence_offset_eV": 0.59, "conduction_offset_eV": 0.75, "work_of_separation_J_per_m2": 0.8, "shortest_distance_across_A": 1.82, "interface_dipole_eV": -0.86, "alignment": "staggered (type II), with the lower conduction edge in ZnF₂ and the higher valence edge in GaBO₃"}, "standard_errors": {}, "definitions": {"valence_offset_eV": "The film's valence edge less the substrate's.", "conduction_offset_eV": "The film's conduction edge less the substrate's.", "work_of_separation_J_per_m2": "The energy to part the interface into two relaxed slabs, with the film still strained.", "shortest_distance_across_A": "The shortest distance between an atom of the substrate and one of the film.", "interface_dipole_eV": "How far joining raises the film's levels against the substrate's, from where a common vacuum level puts them."}, "search": ["the learned potential PET-MAD, with D3's dispersion, relaxed 32 placings, and has a work of separation of 0.73 J/m² for this one", "ZnF₂ ends, before relaxing and in one cell of its face, in F, Zn at 0.9 Å, F at 1.8 Å, F at 2.3 Å", "GaBO₃(10-11) is made neutral by a partly filled outer plane, and ends, before relaxing and in 2 cells of its face, in GaO₂, B₂O₂ at 1.1 Å, Ga₂O₂ at 2.0 Å, O₂ at 2.3 Å"], "other_endings": [], "bonding": "shortest distance across 1.82 Å (Ga–F, the film's atom first); contacts within 1.17 times their covalent radii and 0.7 Å of both atoms' shortest: Ga–F 2.3 per nm² at 1.82 Å, O–Zn 4.5 per nm² at 2.12 Å", "structure": {"cell_A": [[0.0, 4.683, 0.0], [-9.396, 0.0, 0.0], [0.0, 0.0, 50.4]], "symbols": "F Zn F F Zn F F Zn F F Zn F F Zn F F Zn F F Zn F F Zn F F Zn F F Zn F F Zn F F Zn F F Zn F F Zn F F Zn F F Zn F F Zn F F Zn F F Zn F F Zn F F Zn F F Zn F F Zn F F Zn F O O Ga B O B O O O Ga Ga O O B O B O O O Ga Ga O O B O B O O O Ga Ga O O B O B O O O Ga Ga O O B O B O O O Ga Ga O O B O B O O O Ga Ga O O B O B O O O Ga Ga O O B O B O O O Ga Ga O O B O B O Ga O O", "substrate_atoms": 72, "positions_from_the_learned_potential_A": [[-6.27, 1.72, 6.81], [-4.7, 2.31, 7.78], [-6.27, 3.37, 8.66], [-4.7, 0.97, 9.27], [-6.26, 0.01, 10.16], [-4.7, 3.75, 11.06], [-6.26, 1.41, 11.6], [-4.7, 2.34, 12.5], [-6.26, 3.26, 13.42], [-4.7, 0.92, 13.92], [-6.26, 0.0, 14.84], [-4.7, 3.76, 15.77], [-6.26, 1.42, 16.26], [-4.7, 2.34, 17.18], [-6.26, 3.26, 18.11], [-4.7, 0.92, 18.6], [-6.26, 0.0, 19.53], [-4.7, 3.7, 20.31], [-6.27, 1.35, 21.0], [-4.7, 2.39, 21.79], [-6.29, 3.38, 22.57], [-4.73, 1.18, 23.37], [-6.23, 4.65, 24.09], [-4.69, 3.8, 24.84], [-3.14, 1.72, 6.81], [-1.57, 2.31, 7.78], [-3.13, 3.37, 8.66], [-1.56, 0.97, 9.27], [-3.13, 0.01, 10.16], [-1.56, 3.75, 11.06], [-3.13, 1.41, 11.6], [-1.57, 2.34, 12.5], [-3.13, 3.26, 13.42], [-1.57, 0.92, 13.92], [-3.13, 0.0, 14.84], [-1.57, 3.76, 15.77], [-3.13, 1.42, 16.26], [-1.57, 2.34, 17.18], [-3.13, 3.26, 18.11], [-1.57, 0.92, 18.6], [-3.13, 0.0, 19.53], [-1.54, 3.71, 20.4], [-3.08, 1.35, 21.06], [-1.55, 2.39, 21.96], [-3.16, 3.5, 22.48], [-1.37, 0.89, 23.54], [-3.17, 0.13, 24.09], [-1.99, 3.21, 24.56], [-0.0, 1.72, 6.81], [-7.83, 2.31, 7.78], [-0.0, 3.37, 8.66], [-7.83, 0.97, 9.27], [-9.39, 0.01, 10.16], [-7.83, 3.75, 11.06], [-0.0, 1.41, 11.6], [-7.83, 2.34, 12.5], [0.0, 3.26, 13.42], [-7.83, 0.92, 13.92], [0.0, 0.0, 14.84], [-7.83, 3.76, 15.77], [0.0, 1.42, 16.26], [-7.83, 2.34, 17.18], [0.0, 3.26, 18.11], [-7.83, 0.92, 18.6], [0.0, 0.0, 19.53], [-7.85, 3.72, 20.41], [-0.03, 1.38, 21.03], [-7.85, 2.31, 21.88], [-9.36, 3.29, 22.84], [-7.83, 1.02, 23.46], [-9.26, 4.51, 24.45], [-7.58, 3.77, 25.13], [-3.29, 3.54, 43.59], [-5.73, 1.27, 43.24], [-4.11, 0.42, 43.08], [-2.72, 2.9, 42.54], [-2.65, 1.49, 42.57], [-6.63, 0.51, 42.45], [-6.95, 3.9, 42.68], [-4.75, 4.4, 41.44], [-0.22, 2.02, 41.66], [-1.26, 0.56, 41.34], [-6.08, 2.84, 41.45], [-2.32, 3.6, 41.39], [-7.07, 1.21, 41.32], [-4.52, 0.51, 40.38], [-4.5, 1.89, 40.53], [-9.27, 2.75, 40.59], [-9.19, 4.15, 40.65], [-2.04, 1.2, 39.7], [-6.7, 3.55, 39.72], [-3.13, 2.85, 39.52], [-7.87, 0.5, 39.61], [-4.21, 4.5, 39.23], [-8.97, 2.14, 39.36], [-1.73, 0.49, 38.56], [-1.69, 3.79, 38.6], [-6.39, 2.83, 38.57], [-6.39, 1.44, 38.62], [-3.87, 2.15, 37.81], [-8.56, 4.49, 37.81], [-0.29, 2.83, 37.61], [-4.99, 0.49, 37.61], [-1.41, 1.18, 37.41], [-6.11, 3.52, 37.41], [-3.56, 2.84, 36.66], [-3.55, 4.23, 36.65], [-8.26, 0.5, 36.66], [-8.25, 1.89, 36.65], [-0.99, 3.52, 35.89], [-5.68, 1.18, 35.89], [-2.12, 0.49, 35.7], [-6.82, 2.83, 35.7], [-3.26, 2.15, 35.5], [-7.95, 4.49, 35.5], [-0.69, 2.83, 34.74], [-0.7, 1.44, 34.74], [-5.39, 0.48, 34.74], [-5.4, 3.78, 34.74], [-2.84, 4.49, 33.98], [-7.54, 2.15, 33.98], [-8.66, 0.49, 33.78], [-3.96, 2.83, 33.78], [-0.39, 3.52, 33.58], [-5.08, 1.18, 33.58], [-2.53, 0.5, 32.83], [-2.52, 1.89, 32.82], [-7.23, 2.84, 32.83], [-7.22, 4.23, 32.82], [-9.36, 1.18, 32.06], [-4.66, 3.52, 32.06], [-1.1, 2.83, 31.87], [-5.8, 0.49, 31.87], [-2.23, 4.49, 31.67], [-6.93, 2.15, 31.67], [-9.06, 0.49, 30.9], [-9.08, 3.79, 30.88], [-4.36, 2.82, 30.93], [-4.4, 1.44, 30.89], [-1.86, 2.15, 30.23], [-6.52, 4.47, 30.12], [-7.62, 2.83, 29.9], [-2.95, 0.5, 29.96], [-8.78, 1.2, 29.75], [-4.04, 3.52, 29.8], [-1.57, 2.83, 29.08], [-1.55, 4.22, 28.98], [-6.22, 0.41, 28.9], [-6.29, 1.81, 28.85], [-8.4, 3.55, 28.19], [-3.75, 1.18, 28.18], [-0.03, 0.5, 28.03], [-4.83, 2.87, 28.17], [-1.36, 2.04, 27.98], [-5.87, 4.37, 27.82], [-8.82, 2.92, 27.03], [-8.64, 1.62, 26.72], [-3.4, 0.45, 27.07], [-3.43, 3.74, 27.09], [-2.04, 2.72, 26.32], [-0.38, 3.78, 26.35], [-2.88, 1.06, 25.96]], "relaxed_positions_A": [[-6.27, 1.72, 6.81], [-4.7, 2.31, 7.78], [-6.27, 3.37, 8.66], [-4.7, 0.97, 9.27], [-6.26, 0.01, 10.16], [-4.7, 3.75, 11.06], [-6.26, 1.41, 11.6], [-4.7, 2.34, 12.5], [-6.26, 3.26, 13.42], [-4.7, 0.92, 13.92], [-6.26, 0.0, 14.84], [-4.7, 3.76, 15.77], [-6.26, 1.42, 16.26], [-4.7, 2.34, 17.18], [-6.26, 3.26, 18.11], [-4.7, 0.92, 18.6], [-6.26, 0.0, 19.53], [-4.71, 3.69, 20.31], [-6.27, 1.34, 21.0], [-4.7, 2.39, 21.78], [-6.29, 3.39, 22.55], [-4.74, 1.21, 23.38], [-6.24, 4.66, 24.06], [-4.7, 3.82, 24.83], [-3.14, 1.72, 6.81], [-1.57, 2.31, 7.78], [-3.13, 3.37, 8.66], [-1.56, 0.97, 9.27], [-3.13, 0.01, 10.16], [-1.56, 3.75, 11.06], [-3.13, 1.41, 11.6], [-1.57, 2.34, 12.5], [-3.13, 3.26, 13.42], [-1.57, 0.92, 13.92], [-3.13, 0.0, 14.84], [-1.57, 3.76, 15.77], [-3.13, 1.42, 16.26], [-1.57, 2.34, 17.18], [-3.13, 3.26, 18.11], [-1.57, 0.92, 18.6], [-3.13, 0.0, 19.53], [-1.54, 3.71, 20.4], [-3.09, 1.34, 21.06], [-1.55, 2.38, 21.95], [-3.17, 3.5, 22.48], [-1.38, 0.91, 23.52], [-3.18, 0.14, 24.06], [-1.96, 3.24, 24.56], [-0.0, 1.72, 6.81], [-7.83, 2.31, 7.78], [-0.0, 3.37, 8.66], [-7.83, 0.97, 9.27], [-9.39, 0.01, 10.16], [-7.83, 3.75, 11.06], [-0.0, 1.41, 11.6], [-7.83, 2.34, 12.5], [0.0, 3.26, 13.42], [-7.83, 0.92, 13.92], [0.0, 0.0, 14.84], [-7.83, 3.76, 15.77], [0.0, 1.42, 16.26], [-7.83, 2.34, 17.18], [0.0, 3.26, 18.11], [-7.83, 0.92, 18.6], [0.0, 0.0, 19.53], [-7.85, 3.72, 20.4], [-0.03, 1.38, 21.02], [-7.85, 2.31, 21.87], [-9.36, 3.3, 22.81], [-7.83, 1.04, 23.46], [-9.27, 4.52, 24.42], [-7.58, 3.77, 25.11], [-3.28, 3.54, 43.57], [-5.72, 1.26, 43.22], [-4.11, 0.42, 43.05], [-2.72, 2.9, 42.51], [-2.65, 1.49, 42.54], [-6.63, 0.51, 42.43], [-6.95, 3.9, 42.66], [-4.75, 4.4, 41.41], [-0.22, 2.02, 41.64], [-1.25, 0.55, 41.32], [-6.07, 2.84, 41.42], [-2.31, 3.6, 41.37], [-7.07, 1.21, 41.29], [-4.51, 0.51, 40.35], [-4.5, 1.89, 40.5], [-9.26, 2.75, 40.56], [-9.19, 4.15, 40.63], [-2.04, 1.2, 39.68], [-6.7, 3.55, 39.69], [-3.13, 2.84, 39.49], [-7.87, 0.5, 39.59], [-4.2, 4.5, 39.2], [-8.96, 2.14, 39.34], [-1.72, 0.49, 38.53], [-1.68, 3.78, 38.58], [-6.39, 2.83, 38.55], [-6.38, 1.44, 38.59], [-3.86, 2.15, 37.78], [-8.56, 4.49, 37.78], [-0.28, 2.83, 37.59], [-4.98, 0.49, 37.59], [-1.41, 1.18, 37.39], [-6.1, 3.52, 37.39], [-3.55, 2.84, 36.63], [-3.54, 4.23, 36.63], [-8.25, 0.5, 36.63], [-8.24, 1.88, 36.63], [-0.98, 3.52, 35.86], [-5.68, 1.18, 35.86], [-2.12, 0.49, 35.67], [-6.82, 2.83, 35.67], [-3.25, 2.15, 35.48], [-7.95, 4.49, 35.48], [-0.68, 2.82, 34.71], [-0.7, 1.44, 34.71], [-5.38, 0.48, 34.71], [-5.4, 3.78, 34.71], [-2.84, 4.49, 33.95], [-7.54, 2.15, 33.95], [-8.66, 0.49, 33.76], [-3.96, 2.83, 33.76], [-0.38, 3.52, 33.56], [-5.08, 1.18, 33.56], [-2.53, 0.5, 32.8], [-2.52, 1.88, 32.8], [-7.23, 2.84, 32.8], [-7.22, 4.23, 32.8], [-9.35, 1.18, 32.03], [-4.66, 3.52, 32.03], [-1.1, 2.83, 31.84], [-5.79, 0.49, 31.84], [-2.23, 4.49, 31.65], [-6.93, 2.15, 31.65], [-9.06, 0.49, 30.87], [-9.07, 3.79, 30.86], [-4.35, 2.82, 30.9], [-4.39, 1.44, 30.87], [-1.85, 2.15, 30.2], [-6.51, 4.46, 30.1], [-7.62, 2.83, 29.87], [-2.94, 0.5, 29.93], [-8.77, 1.2, 29.72], [-4.03, 3.52, 29.77], [-1.56, 2.83, 29.05], [-1.54, 4.21, 28.96], [-6.2, 0.41, 28.88], [-6.27, 1.81, 28.84], [-8.37, 3.55, 28.18], [-3.74, 1.19, 28.17], [-0.02, 0.5, 27.99], [-4.81, 2.88, 28.15], [-1.35, 2.04, 27.96], [-5.85, 4.38, 27.81], [-8.79, 2.93, 27.01], [-8.62, 1.63, 26.7], [-3.39, 0.45, 27.05], [-3.41, 3.75, 27.07], [-2.02, 2.73, 26.31], [-0.36, 3.81, 26.36], [-2.87, 1.07, 25.94]], "largest_force_eV_per_A": 0.109}, "notes_on_the_results": {"warnings": ["GaBO₃'s bare levels, and so the dipole, are those of its partly filled plane, and may be far from a real surface's. So may the line-up, where the crystals hardly bond.", "The joined cell has rearranged, moving an atom of O in GaBO₃ by 2.1 Å, and another search could end elsewhere.", "Alone, the slab of GaBO₃ has rearranged, moving an atom of O by 2.1 Å, much as in the joined cell. Its bare levels are that slab's, and the work is measured against it."]}, "run_times": ["structure search with the learned potential PET-MAD and D3 (162 atoms): 499 s on 16 vCPUs (AMD EPYC).", "r²SCAN+rVV10 potentials and edges of a bulk crystal in our DFT code, 2 runs (6 to 10 atoms): 4 to 5 s each on 16 vCPUs (AMD EPYC).", "HSE06 band edges of a bulk crystal in our DFT code, 2 runs (6 to 10 atoms): 7 to 15 s each on 16 vCPUs (AMD EPYC, Intel Xeon).", "r²SCAN+rVV10 relaxation of a slab in our DFT code, 3 runs (72 to 162 atoms): 34 to 436 s each on 16 vCPUs (AMD EPYC, Intel Xeon).", "r²SCAN+rVV10 single point of a slab in our DFT code, 3 runs (72 to 162 atoms): 41 to 170 s each on 16 vCPUs (Intel Xeon)."]}